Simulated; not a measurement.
{"film": "amorphous In–Ga–Zn oxide (In:Ga:Zn = 5:1:6)", "defect": "an oxygen vacancy", "series": "Oxygen vacancies in amorphous In–Ga–Zn oxide (In:Ga:Zn = 5:1:6), from site to site", "method": "Plane-wave PAW DFT in our DFT code, at the one k-point (¼, ¼, ¼) and at the film's own fixed lattice. r²SCAN found the structures, with the middle of a smooth cutoff at 330 eV in the searches and then at 540 eV. HSE06, DD-PBE0 and HISS are single points at those structures, at 510 eV. DD-PBE0 has 1/ε∞ = 0.256 of exact exchange, by the film's calculated ε∞, and HISS is a double range-separated hybrid. An even number of electrons was relaxed without spin, and then tested for a lower magnetic state in r²SCAN, but in the hybrids only at saddles with a narrow gap. \"HSE06, relaxed\" is no single point, but has each structure converged again in HSE06. At each charge DFT relaxed starting structures about the site, and for a full shell that stayed there a learned potential proposed more. The lowest form at the site was taken, which needn't be the lowest in the cell. Where hops were searched, it then settled, step by step, into any lower minimum that it reaches with its electrons kept, either over less than 0.2 eV or, if that minimum is no hop away, by a way no higher than its lowest hop. Values are for the settled form unless they say otherwise. A vacancy lies at that O site of the perfect film which is left over when all O are matched to those by the least movement, so it can move while trapped electrons stay on some of the same metals. An ionised one often settles at another site, and its main level then includes that move. Annealing, which wasn't done, would let an ionised one find lower sites and the glass close up further about it, and so raise its levels. A hop moves an O or H by over 1.5 Å to another site, or changes what an H is bonded to. It keeps any trapped electrons at every minimum and saddle on its way, and in r²SCAN has a barrier back of at least 0.15 eV. Its barrier is r²SCAN's highest saddle over the start, with no zero-point energy or correction for images. Where it has several, those within 0.1 eV of that one were tested too, and some lower ones, as where its prefactor is large. Its rate adds the waiting time over any of them that lengthens the wait by a quarter or more in some method. An untested one may still be the slowest. A rate is along that one way, and counts no time in any minimum but the start. A hop's end may fall further. A single hop may be undone, so these aren't the activation energies of diffusion. Climbing-image nudged elastic bands (NEBs) ran towards the likeliest neighbouring minima. A saddle was sought at each hump, and any that converged was relaxed down both sides, until saddles, or NEBs with no hump, joined the two ends, or a few rounds had run. The lowest hops found are given, with each sort of end in turn. Rates are from harmonic transition-state theory with quantum modes and no thermal expansion, times Skodje and Truhlar's tunnelling factor for a parabolic barrier. A prefactor is one saddle's rate divided by exp(−barrier/kT), so it includes the zero-point energy, which the barrier leaves out. Every method's rate has r²SCAN's prefactor, in which any other mode within 15 cm⁻¹ of zero counts as 15. The modes are the whole cell's, at the lower cutoff. Structures and charges are r²SCAN's. In, Ga and Zn count as bonded to O within 2.65, 2.35 and 2.5 Å, and to H within 2.45, 2.2 and 2.25. A bond to O is broken or made if it passes that by 0.15 Å on both sides. Coordinates are in Å from the O, the vacant site, the H or the middle of two H.", "film's_making": "The film is modelled by 7 cubic, periodic and stoichiometric cells of 162 atoms, with no surface and no hydrogen of their own. A learned potential cooled each from a melt, at 10 K/ps from 1,900 to 700 K, at no pressure. 1 more of this film's cells was dropped for beginning to crystallise. r²SCAN relaxed the cells to zero pressure, though a cube keeps a shear stress of about 1 GPa, and aged them: it put a vacancy (neutral, and +2) or a proton at each O, or a hydride beside each metal atom, relaxed, undid that and relaxed again, and kept any form that was over 0.04 eV lower with no O–O or metal–metal bond. A wider search can still find lower ones. A sputtered or ALD film isn't made so, and its structure may differ.", "known_errors": "At 34 sites r²SCAN's search was repeated with twice the effort and another seed. Of their 50 lowest barriers, 37 stayed within 0.05 eV. The rest moved by a median of 24%, and three several-fold, mostly as the defect began in another form. At the full cutoff and with opposite finite differences, 12 hops' r²SCAN prefactors moved by 0.08 of a decade (root mean square; 20%), but the harmonic approximation itself wasn't tested. Converged again in cells eight times as large, in r²SCAN at the lower cutoff, 61 barriers moved by 0.10 eV (root mean square; 12% of their mean), and most where the defect rearranges the film widely. Nine more had saddles whose filled level lay over r²SCAN's conduction edge or within 0.3 eV of it, and at least four of those ionised. Even with their electrons kept at the defect, the nine fell by 25% on average (17% in HSE06 at those structures), and two by over 75%. At the same structures, 31 r²SCAN barriers differed in VASP by 0.05 eV (root mean square; 6%). Against the RPA at the same structures, 36 barriers of defects with H were on average 12% lower in r²SCAN, and 7 to 8% in HSE06 and DD-PBE0, while HISS's scattered by 12%. For 24 of bare vacancies, the root mean square difference was 5% in HSE06 and DD-PBE0, 10% in r²SCAN and 14% in HISS. ", "lab_check": "We found no measured barrier or rate that is known to be this defect's, so these values are unchecked. Models of films' anneals and transistors' drift that were built on like calculations have missed their tests against measurements.", "cell": {"atoms": "In30 Ga6 Zn36 O90", "side_Å": 12.66, "film's_density_g/cm³": 6.14}, "site": "cell 1, site 137 (InZn3), an O that was chosen at random, apart from its cell's others", "charges": [{"charge": "+2", "start": {"vacant_O_site_in_the_perfect_film": {"its_metals_(and_how_many_O_each_has)": "Zn at 1.94 Å (5 O), Zn at 1.97 Å (4 O), Zn at 2.03 Å (5 O), In at 2.10 Å (6 O)", "Bader_charge_e": -1.29, "electron's_potential_energy_over_the_mean_at_O_eV": 0.37}}, "search": "12 relaxations at neighbouring places, 18 NEBs and 19 saddles", "hops": [{"hop": "the vacancy moves", "saddles_on_the_way": 1, "film's_change": {"furthest_move": "O by 3.16 Å", "move_over_0.5_Å": "5 O, 1 Zn and 1 In", "bonds_broken": "7 In–O and 2 Zn–O", "bonds_made": "5 In–O and 4 Zn–O"}, "saddle": {"its_unstable_mode_moves_most": "O", "moving_O's_metals": "Zn at 1.90 Å (4 O), Zn at 2.01 Å (5 O), In at 2.33 Å (6 O)", "atoms_within_3.5_Å_of_the_moving_O_xyz": "O 0.00 0.00 0.00; Zn 1.82 -0.56 0.01; Zn -1.18 1.22 1.08; In -1.11 -1.87 0.85; O -2.51 -0.28 1.14; O -1.86 1.93 -1.04; Zn 1.67 2.23 0.78; O 0.28 -2.87 -0.31; O -0.22 -0.12 -2.93; O 2.44 0.68 1.55; In -0.47 -2.06 -2.12; In -0.15 1.99 -2.28; O 0.13 2.04 2.35; O -2.27 -1.89 -1.02; In -2.96 0.12 -1.03; O -0.17 -1.69 2.78; O 2.77 -0.45 -1.72", "imaginary_wavenumber_cm⁻¹": 72}, "end": {"metals_about_the_emptied_site": "In3Zn"}, "end_over_the_start_eV": {"r²SCAN": -0.7, "HSE06": -0.77, "DD-PBE0": -0.77, "HISS": -0.86, "HSE06, relaxed": -0.77}, "barrier_eV": {"r²SCAN": 0.58, "HSE06": 0.55, "DD-PBE0": 0.55, "HISS": 0.54, "HSE06, relaxed": 0.55}, "barrier's_range_across_methods": {"eV": 0.04, "percent_of_their_mean": 8}, "zero-point_change_eV": -0.01, "rates": {"100 °C": {"prefactor_THz": 30.0, "log10_of_the_rate_per_second": {"r²SCAN": 5.7, "HSE06": 6.1, "DD-PBE0": 6.1, "HISS": 6.2, "HSE06, relaxed": 6.0}, "range_in_decades": 0.6}, "250 °C": {"prefactor_THz": 32.0, "log10_of_the_rate_per_second": {"r²SCAN": 7.9, "HSE06": 8.2, "DD-PBE0": 8.2, "HISS": 8.3, "HSE06, relaxed": 8.2}, "range_in_decades": 0.4}, "400 °C": {"prefactor_THz": 33.0, "log10_of_the_rate_per_second": {"r²SCAN": 9.2, "HSE06": 9.4, "DD-PBE0": 9.4, "HISS": 9.5, "HSE06, relaxed": 9.4}, "range_in_decades": 0.3}}}, {"hop": "the vacancy moves", "saddles_on_the_way": 1, "film's_change": {"furthest_move": "O by 2.07 Å", "move_over_0.5_Å": "1 O and 1 Zn", "bonds_broken": "1 In–O and 2 Zn–O", "bonds_made": "1 In–O and 3 Zn–O"}, "saddle": {"its_unstable_mode_moves_most": "O", "moving_O's_metals": "Zn at 1.97 Å (4 O), In at 2.05 Å (5 O), Zn at 2.37 Å (5 O), In at 2.64 Å (5 O)", "atoms_within_3.5_Å_of_the_moving_O_xyz": "O 0.00 0.00 0.00; Zn -0.70 -0.09 1.84; In 0.71 0.58 -1.84; Zn 1.99 0.82 0.99; In -2.19 -1.35 -0.56; O 0.58 -1.53 -2.30; O -1.75 -1.67 1.55; O -1.82 1.62 1.70; O 0.67 0.77 2.82; O 1.45 2.53 -1.54; Zn -2.00 2.71 0.02; Zn 2.69 -2.09 0.44; O 2.85 -0.71 1.81; O -0.82 0.79 -3.26", "imaginary_wavenumber_cm⁻¹": 197}, "end": {"metals_about_the_emptied_site": "In2Zn2"}, "end_over_the_start_eV": {"r²SCAN": 0.14, "HSE06": 0.08, "DD-PBE0": 0.07, "HISS": -0.06, "HSE06, relaxed": 0.08}, "barrier_eV": {"r²SCAN": 0.69, "HSE06": 0.72, "DD-PBE0": 0.72, "HISS": 0.72, "HSE06, relaxed": 0.71}, "barrier's_range_across_methods": {"eV": 0.03, "percent_of_their_mean": 4}, "zero-point_change_eV": -0.01, "rates": {"100 °C": {"prefactor_THz": 16.0, "log10_of_the_rate_per_second": {"r²SCAN": 3.9, "HSE06": 3.5, "DD-PBE0": 3.5, "HISS": 3.5, "HSE06, relaxed": 3.6}, "range_in_decades": 0.4}, "250 °C": {"prefactor_THz": 16.0, "log10_of_the_rate_per_second": {"r²SCAN": 6.5, "HSE06": 6.3, "DD-PBE0": 6.3, "HISS": 6.3, "HSE06, relaxed": 6.3}, "range_in_decades": 0.3}, "400 °C": {"prefactor_THz": 16.0, "log10_of_the_rate_per_second": {"r²SCAN": 8.0, "HSE06": 7.8, "DD-PBE0": 7.8, "HISS": 7.8, "HSE06, relaxed": 7.9}, "range_in_decades": 0.2}}}, {"hop": "the vacancy moves", "saddles_on_the_way": 1, "film's_change": {"furthest_move": "O by 2.51 Å", "move_over_0.5_Å": "4 O and 1 Zn", "bonds_broken": "6 In–O and 3 Zn–O", "bonds_made": "2 In–O and 4 Zn–O"}, "saddle": {"its_unstable_mode_moves_most": "O", "moving_O's_metals": "Zn at 1.86 Å (3 O), Zn at 1.89 Å (4 O), Zn at 2.12 Å (5 O)", "atoms_within_3.5_Å_of_the_moving_O_xyz": "O 0.00 0.00 0.00; Zn 0.81 1.63 -0.39; Zn 0.84 -1.44 -0.89; Zn -2.00 0.54 0.47; O -1.12 1.38 1.96; In 0.81 -1.51 2.26; O 1.83 -2.38 0.66; O -0.44 -2.94 -0.81; O -2.62 1.09 -1.54; O 1.95 -1.15 -2.43; In -1.03 1.20 -2.94; O 0.41 3.33 0.44; O 2.39 1.93 -1.41; O -1.16 -2.46 2.09; O -3.29 -0.97 0.40", "imaginary_wavenumber_cm⁻¹": 106}, "end": {"metals_about_the_emptied_site": "In3Zn"}, "end_over_the_start_eV": {"r²SCAN": -0.05, "HSE06": -0.22, "DD-PBE0": -0.22, "HISS": -0.37, "HSE06, relaxed": -0.24}, "barrier_eV": {"r²SCAN": 0.9, "HSE06": 0.84, "DD-PBE0": 0.84, "HISS": 0.76, "HSE06, relaxed": 0.82}, "barrier's_range_across_methods": {"eV": 0.14, "percent_of_their_mean": 17}, "zero-point_change_eV": 0.03, "rates": {"100 °C": {"prefactor_THz": 13.0, "log10_of_the_rate_per_second": {"r²SCAN": 1.0, "HSE06": 1.8, "DD-PBE0": 1.8, "HISS": 2.9, "HSE06, relaxed": 2.0}, "range_in_decades": 1.9}, "250 °C": {"prefactor_THz": 16.0, "log10_of_the_rate_per_second": {"r²SCAN": 4.5, "HSE06": 5.1, "DD-PBE0": 5.1, "HISS": 5.9, "HSE06, relaxed": 5.3}, "range_in_decades": 1.4}, "400 °C": {"prefactor_THz": 18.0, "log10_of_the_rate_per_second": {"r²SCAN": 6.5, "HSE06": 7.0, "DD-PBE0": 7.0, "HISS": 7.6, "HSE06, relaxed": 7.1}, "range_in_decades": 1.1}}}]}, {"charge": "0", "start": {"vacant_O_site_in_the_perfect_film": {"its_metals_(and_how_many_O_each_has)": "Zn at 1.94 Å (5 O), Zn at 1.97 Å (4 O), Zn at 2.03 Å (5 O), In at 2.10 Å (6 O)", "Bader_charge_e": -1.29, "electron's_potential_energy_over_the_mean_at_O_eV": 0.37}, "trapped_electrons": {"of_the_highest_filled_level": "Zn with 3 O has 19% (and gains 0.46 e), In with 4 O has 18% (and gains 0.63 e)", "closest_of_those_metals": "Zn–In at 2.54 Å, against 3.32 in the perfect film"}}, "search": "13 relaxations at neighbouring places, 11 NEBs and 10 saddles", "ionising": "It can give electrons to the conduction band. In r²SCAN the lowest such way found has its top 0.00 eV over the start. That is only an upper bound, and has no rate, since the band lies well over its true edge at this k-point.", "hops": "None with a converged saddle and its electrons trapped all the way was found within about 3.5 eV, which doesn't show that there is none."}], "note_on_the_runs": "A run of rough relaxations has up to four, with the time of all and the steps of the longest.", "run_times": ["rough r²SCAN relaxations of a search, in our DFT code, 3 runs (161 atoms): 340 to 414 s each on 8 vCPUs (AMD EPYC).", "rough r²SCAN bands, with their saddles and descents, in our DFT code, 18 runs (161 atoms): 99 to 1,248 s each on 8 vCPUs (AMD EPYC, Intel Xeon).", "r²SCAN saddle search and single point, in our DFT code, 3 runs (161 atoms): 263 to 355 s each on 8 vCPUs (AMD EPYC).", "single points in HSE06, DD-PBE0, HISS, with the search for lower states, in our DFT code, 6 runs (161 atoms): 38 to 61 s each on one H200.", "HSE06 saddle search and single point, in our DFT code, 3 runs (161 atoms): 28 to 34 s each on one H200.", "r²SCAN relaxation and single point, in our DFT code, 4 runs (161 atoms): 153 to 307 s each on 8 vCPUs (AMD EPYC, Intel Xeon).", "HSE06 relaxation and single point, in our DFT code, 3 runs (161 atoms): 19 to 28 s each on one H200.", "the whole cell's rough r²SCAN force constants, by finite differences, in our DFT code, 4 runs (161 atoms): 160 to 208 s each on one H200.", "rough r²SCAN relaxations of a search, in our DFT code, 4 runs (161 atoms): 98 to 962 s each on 4 vCPUs (AMD EPYC, Intel Xeon).", "rough r²SCAN bands, with their saddles and descents, in our DFT code, 11 runs (161 atoms): 469 to 3,945 s each on 4 vCPUs (AMD EPYC, Intel Xeon)."]}